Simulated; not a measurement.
{"series": "Reactions of ZrF4 in the gas: insertion at Zr–F", "what_changes": "the other molecule", "about": "These values are gathered from the members' own records, and the series may have further members that aren't given here. A pair of members is compared in the methods that have both. The methods disagree on it if two put it in opposite orders, each by more than any stated margin, and it's otherwise too close to tell if one is within that margin. Signs are counted likewise. A percentage is null where the mean size is within the margin. Agreement between methods doesn't show that they're right.", "quantities": [{"quantity": "the reaction's enthalpy at 298 K, in kJ/mol", "methods_and_checks": ["Single points in def2-TZVPD in PySCF, on ωB97X-D3(BJ) structures (or in a few cases ωB97X-V's) that the learned potential OrbMol-v2 proposed, with harmonic thermal terms. Each is one reaction of free molecules in the gas, which was listed by rule, and the pair may react faster in another way. Against measurements on small molecules, ωB97M-V missed three of our five marks. Its reaction enthalpies are off by 7 kJ/mol on average (8%) in 27 cases with no transition metal, which passed, and by 20 (24%) in 14 with one, which missed. Its 16 rates of abstraction are off threefold on average, which passed. Its 12 other rates are off twentyfold, and their changes between like cases by 106%, which missed. The worst are its only two of transition metals: Ti(NMe2)4 with NH3 is ten million times too slow, for no known reason, and Fe(CO)4 with H2, which changes spin, 20,000 times too fast. Its 20 activation energies are off by 7 kJ/mol (42%), which missed. In that order CCSD(T), which lacks that Ti case, is off by 6%, 16%, elevenfold, eightfold and 21%. Four more cases have no calculated rate. Nearly all the rates are of silanes and germanes, and none is of Mo, W, Ru, Rh or Ir, nor of an exchange between centres, a silylation, an addition to an oxo or a transfer of O."], "members": [{"member": "ZrF4 + SiCl2 → Zr(SiCl2F)F3", "note": "Its own record has doubts.", "ωB97M-V": -50.5, "PW6B95-D3(BJ)": -59.9, "PBE0-D3(BJ)": -66.8, "r²SCAN-D4": -70.6}, {"member": "ZrF4 + SiF2 → Zr(SiF3)F3", "note": "Its own record has doubts. ", "ωB97M-V": -40.3, "PW6B95-D3(BJ)": -52.4, "PBE0-D3(BJ)": -63.8, "r²SCAN-D4": -65.6}, {"member": "ZrF4 + SiH2 → Zr(SiH2F)F3", "note": "Its own record has doubts.", "ωB97M-V": -106.4, "PW6B95-D3(BJ)": -120.4, "PBE0-D3(BJ)": -128.9, "r²SCAN-D4": -129.4}], "agreement": {"margin": 4.0, "all methods": {"on_each_member's_sign": {"agree": 3, "disagree": 0}, "on_each_pair's_order": {"agree": 2, "disagree": 0, "too_close_to_tell": 1}}, "PW6B95-D3(BJ) against ωB97M-V": {"on_each_member's_sign": {"agree": 3, "disagree": 0}, "on_each_pair's_order": {"agree": 3, "disagree": 0}, "mean_difference": -11.8, "mean_absolute_difference_as_percent_of_the_mean_size": 18.0, "mean_absolute_difference_in_changes_between_members_as_percent_of_their_mean_size": 7.0}, "PBE0-D3(BJ) against ωB97M-V": {"on_each_member's_sign": {"agree": 3, "disagree": 0}, "on_each_pair's_order": {"agree": 2, "disagree": 0, "too_close_to_tell": 1}, "mean_difference": -20.8, "mean_absolute_difference_as_percent_of_the_mean_size": 31.6, "mean_absolute_difference_in_changes_between_members_as_percent_of_their_mean_size": 10.9}, "r²SCAN-D4 against ωB97M-V": {"on_each_member's_sign": {"agree": 3, "disagree": 0}, "on_each_pair's_order": {"agree": 3, "disagree": 0}, "mean_difference": -22.8, "mean_absolute_difference_as_percent_of_the_mean_size": 34.7, "mean_absolute_difference_in_changes_between_members_as_percent_of_their_mean_size": 7.9}}}]}